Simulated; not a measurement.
{"material": "P4₂/mnm MoO₂(100) on R-3c PrAlO₃(10-14)", "family": "metals on semiconductors and insulators", "design": {"substrate": "PrAlO3", "film": "MoO2 P4_2/mnm", "fit": 1}, "method": "One abrupt interface between two stoichiometric slabs in vacuum, at 0 K, with the film strained to the substrate. Indices are on the axes of each space group's standard setting. Each crystal was relaxed beforehand in r²SCAN+rVV10 in VASP. The learned potential PET-MAD ranked its faces and endings, and with D3 chose the arrangement, and but for magnetic metals and some other magnets set the film's thinning and inner displacements and each slab's far face, which DFT holds as they are. r²SCAN+rVV10 in our DFT code (PAW, 480 eV, dipole correction) relaxed up to 6 Å on each side of the interface, and the same atoms of each slab alone, for up to three pairs of endings. The values are those of the pair with the highest work of separation less the cost of its two cuts, which is the potential's less what the bare slabs gain in DFT. Band edges are those of the unstrained bulk crystals in HSE06, plus any spin–orbit shift from r²SCAN in VASP, lined up by the atoms' potentials in each slab's middle, and followed to the interface along any field there.", "check_against_measurements": {"summary": "The barriers were compared with published measurements on 249 pairs, whatever face was measured and with a pair's two barriers related by its measured gap, and were 0.45 eV off for electrons and 0.53 for holes (root mean square), with the largest misses on wide gaps. Their differences between two substrates under one metal beat predicting none, though for electrons only narrowly without the gaps of over 5 eV, but those between two metals on one substrate didn't: they were 0.44 eV off against 0.38, though 70% of those measured at 0.2 eV or more had the right sign. The works were compared with those of 62 pairs, mostly from liquid drops on ceramics or glass and then raised by 28% (the median by which the solid metals' calculated surface energies exceed their liquids' measured surface tensions), and were 0.76 J/m² too high on average, most of all on nitrides, SiC and diamond, and their differences were worse than predicting none (1.04 against 0.54 J/m²). The dipole is unchecked. Where two metals' barriers were calculated to differ by 0.65 eV or more, the measured difference was typically a third of that, so a ranking of metals is the calculation's, and may not hold in real contacts. The 25 electron barriers that were calculated at 0.6 eV or less, with 1.5 eV or more for holes, were 0.5 eV too low on average. About a fifth of the library was added after this comparison: most of its magnets, ordered alloys and semimetals, every crystal of over 24 atoms, and those with Pr, Nd or a noble gas. Eleven electron barriers with those metals, seven of them Cr's, were then 0.77 eV off, or 0.43 without Cr on BN, which was 2.2 eV too low. Three more were stopped unfinished.", "properties": {"electron barrier": {"bar": "missed, with an error in a change of substrate of 0.63 eV, against a bar of 0.40 and 1.31 for predicting no change", "least_change_taken_as_resolved": "0.65 eV"}, "hole barrier": {"bar": "missed, with an error in a change of substrate of 0.80 eV, against a bar of 0.40 and 1.71 for predicting no change", "least_change_taken_as_resolved": "0.8 eV"}}, "failed": {"a barrier's change between two metals on one substrate": "an error of 0.44 eV, against a bar of 0.40 and 0.38 for predicting no change", "work of separation": "an error in a change of 1.04 J/m², against a bar of 0.45 and 0.54 for predicting no change"}}, "known_limit": "Against measurements of liquid metals on crystals with a gap, this method's works of separation did worse than predicting no change. They are those of ideal, clean faces, and can be many times the measured ones, above all on diamond, SiC and nitrides.", "warnings": ["MoO₂ is taken to have no magnetic order, and so has no spin here, whether or not r²SCAN would give it a moment.", "The 4f electrons of Pr are held in the core, as for a trivalent atom, by pslibrary's PAW files with an added f projector that was set by agreement with VASP.", "In real PrAlO₃, 4f levels can lie inside this gap, which may then be narrower by over 1 eV, with a higher valence edge, and neither code has them.", "Nothing tests how far the two crystals would react in time, or whether this interface could be grown. Other faces, endings or oxygen contents can give very different values."], "caution": "Some of these results are doubtful; see the notes after them.", "substrate": {"formula": "PrAlO3", "space_group": "R-3c", "lattice_lengths_A": [5.335, 5.335, 12.949], "face": "(10-14)", "cells_in_the_ending": 1, "outer_planes_before_relaxing": "O₂, Pr₂Al₂O₂ at 1.2 Å, O₄ at 2.5 Å (the cut goes through a plane of O₄, and leaves it partly filled, with O₂)", "on_the_relaxed_bare_face": "each element's outermost atom lies at a depth of 0.0 Å for O, 1.0 Å for Pr and 1.1 Å for Al", "hse06_gap_eV": 5.44, "r2scan_rvv10_gap_without_spin_orbit_coupling_eV": 4.48, "spin_orbit_coupling_included": true, "bare_ionisation_energy_eV": 7.89, "bare_electron_affinity_eV": 2.45}, "film": {"formula": "MoO2", "space_group": "P4_2/mnm", "lattice_lengths_A": [4.912, 4.912, 2.706], "face": "(100)", "cells_in_the_ending": 1, "outer_planes_before_relaxing": "O, Mo at 1.1 Å, O at 2.1 Å, O at 2.5 Å", "on_the_relaxed_bare_face": "each element's outermost atom lies at a depth of 0.0 Å for O and 1.3 Å for Mo", "note": "The lattice lengths are the unstrained crystal's, and the bare levels the strained film's.", "bare_work_function_eV": 6.33}, "fit": "6 cells of MoO₂(100) on 2 of PrAlO₃(10-14), with [001] along [1-210], in 80.3 Å² and 230 atoms; the film is strained by +2.1% and −1.4% in the plane and −1.2% along its normal", "values": {"electron_barrier_eV": 2.06, "hole_barrier_eV": 3.39, "work_of_separation_J_per_m2": 1.56, "shortest_distance_across_A": 1.89, "interface_dipole_eV": 1.82}, "standard_errors": {}, "definitions": {"electron_barrier_eV": "The substrate's conduction edge less the Fermi level.", "hole_barrier_eV": "The Fermi level less the substrate's valence edge.", "work_of_separation_J_per_m2": "The energy to part the interface into two relaxed slabs, with the film still strained.", "shortest_distance_across_A": "The shortest distance between an atom of the substrate and one of the film.", "interface_dipole_eV": "How far joining raises the film's levels against the substrate's, from where a common vacuum level puts them."}, "search": ["the learned potential PET-MAD, with D3's dispersion, relaxed 32 placings, and has a work of separation of 1.33 J/m² for this one", "PrAlO₃ ends, before relaxing and in one cell of its face, in O₂, Pr₂Al₂O₂ at 1.2 Å, O₄ at 2.5 Å (the cut goes through a plane of O₄, and leaves it partly filled, with O₂)", "MoO₂ ends, before relaxing and in one cell of its face, in O, Mo at 1.1 Å, O at 2.1 Å, O at 2.5 Å", "the potential has no spin, and was given La in place of Pr"], "other_endings": [], "bonding": "shortest distance across 1.89 Å (O–Al, the film's atom first); contacts within 1.17 times their covalent radii and 0.7 Å of both atoms' shortest: O–Al 2.5 per nm² at 1.89–2.10 Å, Mo–O 6.2 per nm² at 1.93–2.07 Å, O–Pr 8.7 per nm² at 2.27–2.66 Å", "structure": {"cell_A": [[5.335, 0.0, 0.0], [0.0, 15.043, 0.0], [0.0, 0.0, 44.8]], "symbols": "O O Pr Pr Al Al O O O O O O Pr Pr Al Al O O O O O O Pr Pr Al Al O O O O O O Pr Pr Al Al O O O O O O Pr Pr Al Al O O O O O O Pr Pr Al Al O O O O O O Pr Pr Al Al O O O O O O Pr Pr Al Al O O O O O O Pr Pr Al Al O O O O O O Pr Pr Al Al O O O O O O Pr Pr Al Al O O O O O O Pr Pr Al Al O O O O O O Pr Pr Al Al O O O O O O Pr Pr Al Al O O O O O Mo O O Mo O O Mo O O Mo O O Mo O O Mo O O Mo O O Mo O O Mo O O Mo O O Mo O O Mo O O Mo O O Mo O O Mo O O Mo O O Mo O O Mo O O Mo O O Mo O O Mo O O Mo O O Mo O O Mo O O Mo O O Mo O O Mo O O Mo O O Mo O O Mo O", "substrate_atoms": 140, "positions_from_the_learned_potential_A": [[1.67, 3.67, 6.9], [3.66, 14.95, 6.9], [2.66, 1.77, 7.86], [2.68, 5.53, 7.86], [5.12, 7.42, 8.0], [0.21, 3.66, 7.99], [0.04, 1.77, 7.87], [5.29, 5.53, 7.87], [3.9, 3.61, 9.01], [1.43, 7.37, 9.02], [4.14, 14.99, 9.51], [1.19, 3.7, 9.5], [5.32, 5.53, 10.61], [0.01, 1.77, 10.61], [2.67, 3.66, 10.6], [2.66, 7.42, 10.6], [2.77, 5.54, 10.59], [2.57, 1.78, 10.59], [1.21, 7.33, 11.81], [4.12, 3.57, 11.81], [1.46, 3.77, 12.09], [3.87, 0.01, 12.09], [2.67, 1.79, 13.28], [2.67, 5.55, 13.28], [-0.0, 7.43, 13.28], [0.0, 3.67, 13.28], [0.22, 1.79, 13.28], [5.11, 5.55, 13.28], [3.89, 3.52, 14.49], [1.44, 7.29, 14.49], [4.11, 0.08, 14.71], [1.22, 3.84, 14.71], [-0.0, 5.57, 15.93], [0.0, 1.81, 15.93], [2.67, 3.69, 15.93], [2.67, 7.45, 15.93], [2.89, 5.57, 15.93], [2.45, 1.81, 15.93], [1.22, 7.31, 17.14], [4.11, 3.55, 17.14], [1.44, 3.86, 17.36], [3.89, 0.1, 17.36], [2.67, 1.83, 18.58], [2.67, 5.6, 18.58], [-0.0, 7.48, 18.58], [-0.0, 3.72, 18.58], [0.22, 1.83, 18.58], [5.11, 5.6, 18.58], [3.9, 3.64, 19.81], [1.4, 7.36, 19.86], [4.11, 0.05, 20.04], [1.22, 3.83, 20.04], [5.32, 5.6, 21.25], [5.33, 1.86, 21.26], [2.67, 3.71, 21.26], [2.67, 7.48, 21.27], [2.74, 5.6, 21.32], [2.56, 1.85, 21.18], [1.34, 7.49, 22.61], [4.1, 3.65, 22.45], [1.47, 3.7, 22.77], [3.84, 0.06, 22.77], [2.63, 1.84, 24.03], [2.66, 5.61, 23.97], [0.08, 14.98, 23.83], [5.28, 3.72, 23.88], [5.3, 1.78, 23.91], [0.0, 5.61, 23.73], [3.85, 3.91, 25.05], [0.44, 7.31, 25.6], [1.67, 11.19, 6.9], [3.66, 7.43, 6.9], [2.66, 9.29, 7.86], [2.68, 13.05, 7.86], [5.12, 14.94, 8.0], [0.21, 11.18, 7.99], [0.04, 9.29, 7.87], [5.29, 13.05, 7.87], [3.9, 11.13, 9.01], [1.43, 14.89, 9.02], [4.14, 7.47, 9.51], [1.19, 11.23, 9.5], [5.32, 13.05, 10.61], [0.01, 9.29, 10.61], [2.67, 11.18, 10.6], [2.66, 14.94, 10.6], [2.77, 13.06, 10.59], [2.57, 9.3, 10.59], [1.21, 14.85, 11.81], [4.12, 11.09, 11.81], [1.46, 11.29, 12.09], [3.87, 7.53, 12.09], [2.67, 9.31, 13.28], [2.67, 13.07, 13.28], [-0.0, 14.95, 13.28], [-0.0, 11.19, 13.28], [0.22, 9.31, 13.28], [5.11, 13.07, 13.28], [3.89, 11.05, 14.49], [1.44, 14.81, 14.49], [4.11, 7.6, 14.71], [1.22, 11.36, 14.71], [-0.0, 13.09, 15.93], [-0.0, 9.33, 15.93], [2.67, 11.21, 15.93], [2.67, 14.97, 15.93], [2.89, 13.09, 15.93], [2.45, 9.33, 15.93], [1.22, 14.83, 17.14], [4.11, 11.07, 17.14], [1.44, 11.38, 17.36], [3.89, 7.62, 17.36], [2.67, 9.36, 18.58], [2.67, 13.12, 18.58], [-0.0, 15.0, 18.58], [-0.0, 11.24, 18.58], [0.22, 9.36, 18.58], [5.11, 13.12, 18.58], [3.92, 11.13, 19.82], [1.43, 14.88, 19.8], [4.09, 7.56, 20.03], [1.24, 11.33, 20.02], [5.33, 13.14, 21.21], [0.02, 9.38, 21.26], [2.67, 11.23, 21.22], [2.67, 15.03, 21.24], [2.76, 13.12, 21.23], [2.57, 9.36, 21.22], [1.26, 15.0, 22.44], [4.06, 11.16, 22.47], [1.43, 11.25, 22.74], [3.91, 7.51, 22.73], [2.76, 9.45, 23.91], [2.66, 13.11, 23.79], [0.02, 7.49, 23.83], [5.3, 11.28, 23.9], [5.32, 9.36, 23.86], [5.2, 13.16, 23.61], [4.0, 11.32, 25.18], [1.33, 14.8, 25.19], [3.06, 3.33, 37.9], [1.73, 3.23, 36.54], [3.06, 7.1, 35.63], [1.73, 4.67, 35.36], [3.06, 5.69, 34.15], [1.73, 6.76, 33.1], [3.06, 4.25, 32.89], [1.73, 3.2, 31.76], [3.1, 7.15, 30.65], [1.75, 4.69, 30.38], [3.17, 5.72, 29.35], [1.75, 6.69, 28.26], [3.09, 4.24, 27.86], [1.72, 3.05, 27.16], [3.16, 7.57, 25.63], [3.06, 8.34, 37.9], [1.73, 8.24, 36.54], [3.06, 12.11, 35.63], [1.73, 9.68, 35.36], [3.06, 10.7, 34.15], [1.73, 11.78, 33.1], [3.06, 9.26, 32.89], [1.73, 8.21, 31.76], [3.05, 12.18, 30.65], [1.77, 9.66, 30.47], [2.98, 10.74, 29.31], [1.8, 11.87, 28.18], [3.13, 9.17, 27.99], [1.64, 8.28, 26.89], [3.6, 13.81, 25.85], [3.06, 13.36, 37.9], [1.73, 13.26, 36.54], [3.06, 2.08, 35.63], [1.73, 14.69, 35.36], [3.06, 0.67, 34.15], [1.73, 1.75, 33.1], [3.06, 14.28, 32.89], [1.73, 13.23, 31.76], [3.05, 2.15, 30.69], [1.69, 14.73, 30.44], [3.15, 0.7, 29.38], [1.62, 1.72, 28.43], [2.77, 14.5, 28.07], [1.69, 13.61, 26.82], [3.05, 1.94, 26.26], [0.39, 3.33, 37.9], [4.4, 3.23, 36.54], [0.39, 7.1, 35.63], [4.4, 4.67, 35.36], [0.39, 5.69, 34.15], [4.4, 6.76, 33.1], [0.4, 4.25, 32.89], [4.4, 3.2, 31.76], [0.38, 7.17, 30.66], [4.39, 4.61, 30.46], [0.3, 5.72, 29.38], [4.44, 6.72, 28.14], [0.37, 4.32, 27.98], [4.56, 3.23, 26.8], [1.68, 9.73, 25.89], [0.39, 8.34, 37.9], [4.4, 8.24, 36.54], [0.39, 12.11, 35.63], [4.4, 9.68, 35.36], [0.39, 10.7, 34.15], [4.4, 11.78, 33.1], [0.4, 9.26, 32.89], [4.4, 8.21, 31.76], [0.41, 12.2, 30.64], [4.42, 9.75, 30.41], [0.57, 10.76, 29.35], [4.45, 11.64, 28.18], [0.39, 9.22, 28.13], [4.54, 8.13, 27.01], [1.02, 12.12, 25.57], [0.39, 13.36, 37.9], [4.4, 13.26, 36.54], [0.39, 2.08, 35.63], [4.4, 14.69, 35.36], [0.39, 0.67, 34.15], [4.4, 1.75, 33.1], [0.4, 14.28, 32.89], [4.4, 13.23, 31.76], [0.37, 2.1, 30.7], [4.33, 14.63, 30.47], [0.22, 0.63, 29.34], [4.43, 1.84, 28.27], [0.19, 14.22, 27.9], [4.77, 12.59, 26.58], [0.95, 3.61, 25.48]], "relaxed_positions_A": [[1.67, 3.67, 6.9], [3.66, 14.95, 6.9], [2.66, 1.77, 7.86], [2.68, 5.53, 7.86], [5.12, 7.42, 8.0], [0.21, 3.66, 7.99], [0.04, 1.77, 7.87], [5.29, 5.53, 7.87], [3.9, 3.61, 9.01], [1.43, 7.37, 9.02], [4.14, 14.99, 9.51], [1.19, 3.7, 9.5], [5.32, 5.53, 10.61], [0.01, 1.77, 10.61], [2.67, 3.66, 10.6], [2.66, 7.42, 10.6], [2.77, 5.54, 10.59], [2.57, 1.78, 10.59], [1.21, 7.33, 11.81], [4.12, 3.57, 11.81], [1.46, 3.77, 12.09], [3.87, 0.01, 12.09], [2.67, 1.79, 13.28], [2.67, 5.55, 13.28], [0.0, 7.43, 13.28], [0.0, 3.67, 13.28], [0.22, 1.79, 13.28], [5.11, 5.55, 13.28], [3.89, 3.52, 14.49], [1.44, 7.29, 14.49], [4.11, 0.08, 14.71], [1.22, 3.84, 14.71], [0.0, 5.57, 15.93], [0.0, 1.81, 15.93], [2.67, 3.69, 15.93], [2.67, 7.45, 15.93], [2.89, 5.57, 15.93], [2.45, 1.81, 15.93], [1.22, 7.31, 17.14], [4.11, 3.55, 17.14], [1.44, 3.86, 17.36], [3.89, 0.1, 17.36], [2.67, 1.83, 18.58], [2.67, 5.6, 18.58], [0.0, 7.48, 18.58], [0.0, 3.72, 18.58], [0.22, 1.83, 18.58], [5.11, 5.6, 18.58], [3.9, 3.61, 19.8], [1.43, 7.33, 19.84], [4.14, 0.08, 20.05], [1.22, 3.88, 20.02], [5.33, 5.61, 21.25], [5.34, 1.9, 21.26], [2.67, 3.73, 21.24], [2.68, 7.49, 21.26], [2.84, 5.61, 21.29], [2.49, 1.86, 21.14], [1.33, 7.44, 22.59], [4.08, 3.59, 22.47], [1.43, 3.8, 22.66], [3.83, 0.14, 22.77], [2.61, 1.93, 23.91], [2.7, 5.59, 23.98], [0.08, 15.01, 23.8], [5.36, 3.76, 23.91], [5.43, 1.82, 23.91], [-0.15, 5.64, 23.7], [3.97, 3.84, 25.08], [0.42, 7.31, 25.56], [1.67, 11.19, 6.9], [3.66, 7.43, 6.9], [2.66, 9.29, 7.86], [2.68, 13.05, 7.86], [5.12, 14.94, 8.0], [0.21, 11.18, 7.99], [0.04, 9.29, 7.87], [5.29, 13.05, 7.87], [3.9, 11.13, 9.01], [1.43, 14.89, 9.02], [4.14, 7.47, 9.51], [1.19, 11.23, 9.5], [5.32, 13.05, 10.61], [0.01, 9.29, 10.61], [2.67, 11.18, 10.6], [2.66, 14.94, 10.6], [2.77, 13.06, 10.59], [2.57, 9.3, 10.59], [1.21, 14.85, 11.81], [4.12, 11.09, 11.81], [1.46, 11.29, 12.09], [3.87, 7.53, 12.09], [2.67, 9.31, 13.28], [2.67, 13.07, 13.28], [0.0, 14.95, 13.28], [0.0, 11.19, 13.28], [0.22, 9.31, 13.28], [5.11, 13.07, 13.28], [3.89, 11.05, 14.49], [1.44, 14.81, 14.49], [4.11, 7.6, 14.71], [1.22, 11.36, 14.71], [0.0, 13.09, 15.93], [0.0, 9.33, 15.93], [2.67, 11.21, 15.93], [2.67, 14.97, 15.93], [2.89, 13.09, 15.93], [2.45, 9.33, 15.93], [1.22, 14.83, 17.14], [4.11, 11.07, 17.14], [1.44, 11.38, 17.36], [3.89, 7.62, 17.36], [2.67, 9.36, 18.58], [2.67, 13.12, 18.58], [0.0, 15.0, 18.58], [0.0, 11.24, 18.58], [0.22, 9.36, 18.58], [5.11, 13.12, 18.58], [3.88, 11.11, 19.78], [1.47, 14.86, 19.77], [4.11, 7.62, 20.03], [1.21, 11.38, 20.04], [5.32, 13.15, 21.19], [0.01, 9.38, 21.26], [2.67, 11.24, 21.22], [2.67, 15.05, 21.22], [2.82, 13.14, 21.23], [2.49, 9.37, 21.2], [1.23, 14.97, 22.39], [4.09, 11.14, 22.42], [1.46, 11.3, 22.76], [3.9, 7.61, 22.7], [2.77, 9.48, 23.87], [2.67, 13.15, 23.76], [0.0, 7.5, 23.8], [5.3, 11.31, 23.89], [5.34, 9.38, 23.82], [5.12, 13.19, 23.58], [3.94, 11.32, 25.13], [1.3, 14.78, 25.14], [2.99, 3.35, 37.86], [1.66, 3.25, 36.49], [2.99, 7.12, 35.59], [1.66, 4.68, 35.32], [2.99, 5.71, 34.1], [1.66, 6.78, 33.06], [2.99, 4.27, 32.85], [1.66, 3.22, 31.72], [3.02, 7.2, 30.63], [1.65, 4.71, 30.33], [3.09, 5.79, 29.32], [1.64, 6.71, 28.25], [2.92, 4.42, 27.89], [1.69, 3.15, 27.06], [3.1, 7.57, 25.55], [2.99, 8.36, 37.86], [1.66, 8.26, 36.49], [2.99, 12.13, 35.59], [1.66, 9.7, 35.32], [2.99, 10.72, 34.1], [1.66, 11.8, 33.06], [2.99, 9.28, 32.85], [1.66, 8.23, 31.72], [2.98, 12.2, 30.62], [1.71, 9.68, 30.45], [2.91, 10.73, 29.26], [1.74, 11.89, 28.14], [3.07, 9.2, 27.97], [1.6, 8.29, 26.83], [3.57, 13.82, 25.82], [2.99, 13.37, 37.86], [1.66, 13.28, 36.49], [2.99, 2.1, 35.59], [1.66, 14.71, 35.32], [2.99, 0.69, 34.1], [1.66, 1.77, 33.06], [2.99, 14.3, 32.85], [1.66, 13.25, 31.72], [2.98, 2.15, 30.68], [1.6, 14.74, 30.41], [3.06, 0.68, 29.35], [1.58, 1.79, 28.4], [2.72, 14.49, 28.04], [1.6, 13.61, 26.77], [2.87, 1.79, 26.16], [0.32, 3.35, 37.86], [4.32, 3.25, 36.49], [0.32, 7.12, 35.59], [4.33, 4.68, 35.32], [0.32, 5.71, 34.1], [4.33, 6.78, 33.06], [0.32, 4.27, 32.85], [4.33, 3.22, 31.72], [0.3, 7.18, 30.62], [4.3, 4.64, 30.41], [0.2, 5.71, 29.27], [4.34, 6.8, 28.1], [0.2, 4.28, 27.82], [4.03, 3.18, 26.9], [1.63, 9.76, 25.85], [0.32, 8.36, 37.86], [4.32, 8.26, 36.49], [0.32, 12.13, 35.59], [4.33, 9.7, 35.32], [0.32, 10.72, 34.1], [4.33, 11.8, 33.06], [0.32, 9.28, 32.85], [4.33, 8.23, 31.72], [0.35, 12.22, 30.62], [4.36, 9.76, 30.37], [0.52, 10.77, 29.29], [4.39, 11.66, 28.16], [0.37, 9.25, 28.08], [4.53, 8.2, 26.93], [0.97, 12.15, 25.54], [0.32, 13.37, 37.86], [4.32, 13.28, 36.49], [0.32, 2.1, 35.59], [4.33, 14.71, 35.32], [0.32, 0.69, 34.1], [4.33, 1.77, 33.06], [0.32, 14.3, 32.85], [4.33, 13.25, 31.72], [0.29, 2.14, 30.67], [4.29, 14.65, 30.45], [0.15, 0.64, 29.27], [4.29, 1.85, 28.28], [0.13, 14.25, 27.87], [4.71, 12.61, 26.55], [1.35, 3.81, 25.26]], "largest_force_eV_per_A": 0.063}, "notes_on_the_results": {"warnings": ["PrAlO₃'s bare levels, and so the dipole, are those of its partly filled plane, and may be far from a real surface's. So may the line-up, where the crystals hardly bond.", "The joined cell has rearranged, moving an atom of O in MoO₂ by 2.9 Å, and another search could end elsewhere.", "The crystals have begun to react or mix, and the values include that. These atoms have lost at least half of their shortest bonds to their own crystal, and are bonded to the other: 1 O of MoO₂ (from Mo to Pr) and 1 O of MoO₂ (from Mo to Al)."]}, "run_times": ["structure search with the learned potential PET-MAD and D3 (230 atoms): 1,018 s on 16 vCPUs (AMD EPYC).", "r²SCAN+rVV10 potentials and edges of a bulk crystal in our DFT code (10 atoms): 10 s on 16 vCPUs (AMD EPYC).", "HSE06 band edges of a bulk crystal in our DFT code (10 atoms): 59 s on 16 vCPUs (AMD EPYC).", "r²SCAN+rVV10 relaxation of a slab in our DFT code, 3 runs (90 to 230 atoms): 248 to 2,828 s each on 16 vCPUs (AMD EPYC).", "r²SCAN+rVV10 single point of a slab in our DFT code, 3 runs (90 to 230 atoms): 59 to 510 s each on 16 vCPUs (AMD EPYC, Intel Xeon)."]}